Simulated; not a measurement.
{"formula": "FrInSe", "space_group": "Cmcm", "property": "relaxed structure and formation energy", "method": {"name": "r²SCAN+rVV10", "program": "dft", "known_error": "On compounds with a large volume per atom in our tests, it missed measured formation enthalpies by 0.06 eV per atom and volumes by 1.7% on average."}, "notes": ["The values with spin–orbit coupling rest on a further run, with no atom moved. All the others leave it out.", "The hull is built from a list of measured and predicted phases of these elements, in the same method. Most of those were relaxed by a learned potential and then loosely by DFT, which in a few left the potential's cell as it was.", "The formation energy is relative to bcc Fr (a calculated form, as the solid has never been made), fcc In and trigonal Se.", "Our list of phases has no other structure of this formula, so none was compared.", "Nearly all the compounds of Fr from which the hull is built are copies of like elements' compounds, so a missing competing phase is likelier than usual.", "Francium has no stable isotope, so this crystal is radioactive."], "caution": "Some of these results are doubtful; see the notes after them.", "structure": {"cell": {"a": 4.168, "b": 19.229, "c": 5.504}, "sites": [["Fr", "4c", 0, 0.1792, 0.25], ["In", "4c", 0, 0.9719, 0.25], ["Se", "4c", 0, 0.3775, 0.25]], "relaxed_in": "r²SCAN+rVV10", "before_relaxation": {"source": "a guess, made by putting other elements into a known structure and scaling its cell", "space_group": "Cmcm", "cell": {"a": 4.42, "b": 19.006, "c": 5.478}, "sites": [["Fr", "4c", 0, 0.173, 0.25], ["In", "4c", 0, 0.9707, 0.25], ["Se", "4c", 0, 0.3687, 0.25]]}}, "values": {"formation_energy_eV_per_atom": -0.926, "energy_above_hull_meV_per_atom": 41, "band_gap_eV": 0.0, "states_at_fermi_level_per_eV_per_atom": 0.02, "unenhanced_sommerfeld_coefficient_mJ_per_K2_per_mol_of_atoms": 0.06, "density_g_per_cm3": 6.28, "volume_Å3_per_atom": 36.76, "magnetic_order": "none", "formation_energy_with_spin_orbit_eV_per_atom": -0.931, "band_gap_with_spin_orbit_eV": 0.0, "states_at_fermi_level_with_spin_orbit_per_eV_per_atom": 0.02, "dimensions_of_bonding": 3, "is_polar": false, "nearest_neighbours_Å": {"In–Se": 2.76, "Fr–Se": 3.62}, "neighbours": {"Fr": "5 Se (4 at 3.62 and 1 at 3.81 Å) [distorted FrSe₅ square pyramid]", "In": "2 Se at 2.76 Å and 2 In at 2.96 Å", "Se": "2 In at 2.76 Å (98° apart) and 5 Fr (4 at 3.62 and 1 at 3.81 Å)"}, "shortest_distances_of_other_pairs_Å": {"Fr–In": 3.99}, "lowest_mixture_of_other_formulas": [{"formula": "Fr3InSe3", "space_group": "P2_1/c", "share_of_atoms": 0.778, "formation_energy_eV_per_atom": -1.243, "structure_is_by_analogy": true}, {"formula": "In", "share_of_atoms": 0.222}], "energy_above_that_mixture_meV_per_atom": 41}, "notes_on_the_results": {"notes": ["DFT reaches this structure both by itself and after a learned potential has taken the relaxation's first steps. No distortion of lower symmetry was looked for, except any that an order of spins or orbitals brings, so the crystal may be unstable against one.", "The states at the Fermi level are averaged over about 0.1 eV. Its bands overlap so little that this average may be what gives it most of them, so they and the Sommerfeld coefficient are only rough.", "No moments survive from a start with parallel spins.", "It has no gap, as the valence and conduction bands overlap, by at least 0.08 eV.", "With spin–orbit coupling it has no gap, as the valence and conduction bands overlap by at least 0.04 eV. Without it there is none, as they overlap by at least 0.08 eV. The two overlaps come from different k-points, so a change in them needn't all be the coupling's.", "Its bands, in r²SCAN+rVV10, touch or overlap only slightly, and that functional can close a real gap."]}, "run_times": {"relaxation_and_ground_state": ["The learned potential PET-MAD, first guess at the structure, which DFT may not use (6 atoms): 17 s on 4 vCPUs (Intel Xeon).", "r²SCAN+rVV10 single point, 4 runs (6 atoms): from 19 s (189 k-points, light settings) to 55 s (40 k-points, spin-polarised) on 4 vCPUs (Intel Xeon), summing to 3.0 min.", "r²SCAN+rVV10 relaxation, 2 runs (6 atoms): 26 s (160 k-points, 7 steps) and 69 s (450 k-points, 6 steps) on 16 vCPUs.", "r²SCAN+rVV10 relaxation (6 atoms, 72 k-points, 6 steps): 2.2 min on 4 vCPUs (Intel Xeon).", "r²SCAN+rVV10 single point with band energies, 2 runs (6 atoms, 200 k-points): 32 s (bands at 186 k-points) and 34 s (bands at 601 k-points) on 16 vCPUs (Intel Xeon).", "r²SCAN+rVV10 single point with band energies, 2 runs (6 atoms, 200 k-points): 35 s (bands at 11 k-points) and 53 s (bands at 22 k-points) on 4 vCPUs (Intel Xeon).", "r²SCAN+rVV10 single point with density of states (6 atoms, 100 k-points, 800-point k-mesh for the density of states): 9 s on 16 vCPUs (Intel Xeon).", "r²SCAN+rVV10+SOC single point with density of states (6 atoms, 100 k-points, 800-point k-mesh for the density of states): 2.2 min on 16 vCPUs (Intel Xeon).", "r²SCAN+rVV10+SOC single point with band energies (6 atoms, 100 k-points, bands at 12 k-points): 20 s on 16 vCPUs (AMD EPYC).", "Together these used 1.9 vCPU-hours."]}}